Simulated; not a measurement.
{"formula": "Ti5Rh6Au", "space_group": "Immm", "property": "plasma frequency and Fermi velocity", "method": {"name": "r²SCAN", "program": "The DFT code and BoltzTraP2 26.3.1", "known_error": "In our tests on 28 metals, its plasma frequencies missed the measured ones by 13% in the median and were mostly too high, most of all in the magnets Fe and FeSn, at 1.7 and 2.6 times the measured."}, "notes": ["BoltzTraP2 interpolated the bands from 520 irreducible k-points. The sums over the Fermi surface are at 300 K, without spin–orbit coupling. The plasma frequency is Drude's, unscreened. All electrons are taken to have one mean free path λ, which isn't calculated. Correlations that make electrons heavier are left out."], "structure": {"cell": {"a": 4.241, "b": 6.745, "c": 12.438}, "sites": [["Ti", "2a", 0, 0, 0], ["Ti", "4i", 0, 0, 0.353], ["Ti", "4j", 0.5, 0, 0.1795], ["Rh", "4h", 0, 0.2839, 0.5], ["Rh", "8l", 0, 0.2239, 0.1725], ["Au", "2d", 0.5, 0, 0.5]], "relaxed_in": "r²SCAN", "starting_structure": "a guess, made by putting other elements into another crystal's structure, and relaxing or resizing it with learned potentials"}, "values": {"plasma_frequency_eV": 2.9, "rms_fermi_velocity_1e5_m_per_s": 2.71, "resistivity_times_mean_free_path_1e-16_ohm_m2": 18.0, "lowest_plasma_frequency_eV": 2.4, "highest_plasma_frequency_eV": 3.69, "resistivity_times_mean_free_path_along_best_axis_1e-16_ohm_m2": 11.2, "resistivity_times_mean_free_path_along_worst_axis_1e-16_ohm_m2": 26.5}, "ground_state": {"method": "r²SCAN", "program": "dft", "energy_above_hull_meV_per_atom": 19, "magnetic_order": "none"}, "notes_on_the_results": {"notes": ["The plasma frequency is 3.69 eV along b, 2.40 along c and 2.40 along a, with a root mean square of 2.90. On their own k-mesh, these sums have 0.65 states per eV and atom at the Fermi level.", "The resistivity times λ is 11.2 × 10⁻¹⁶ Ω m² along b, 24.7 along a and 26.5 along c, with a harmonic mean of 18.0."]}, "run_times": {"this_property": ["r²SCAN single point with band energies, 5 runs (12 atoms, 240 k-points): from 12 s (bands at 77 k-points) to 22 s (bands at 320 k-points) on 16 vCPUs (AMD EPYC), summing to 87 s.", "BoltzTraP2, band interpolation and Boltzmann transport, 3 runs (12 atoms, 8 bands): from 3 s (77 irreducible k-points) to 3 s (520 irreducible k-points) on 4 vCPUs (AMD EPYC), summing to 9 s.", "Together these used 24 vCPU-minutes."]}}